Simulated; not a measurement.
{"property": "ideal tensile strength", "host": "VAl3", "host_structure": "D0₂₂", "load": "tension along [0 0 1]", "series": ["Ideal strengths of D0₂₂ VAl3", "The ideal strength of D0₂₂ crystals in tension along [0 0 1]"], "definition": "The crystal is stretched along [0 0 1], which is z, with its atoms and the other five stresses relaxed. The x axis is along [1 0 0]. The ideal strength is the first peak of the true stress against the engineering strain, along a path that keeps the cell's periodicity and the symmetry that the load leaves. It is an upper bound for a crystal with no defects, and real ones usually fail far below it.", "method": "r²SCAN, PBEsol and RPBE each relaxed the crystal and followed its own path, in VASP 6.6.1 (a patched build), in a cell of 4 atoms with 3,087 k-points and Methfessel–Paxton smearing of 0.2 eV. All values are from plane waves to 600 eV and the PAW datasets V_sv_GW and Al. Stresses were corrected for the basis's Pulay stress. An optimiser of ours relaxed whatever the load's symmetry leaves free, until what was left should change the stress by about 1% or 0.02 GPa, though a point, even the peak, can be some 6% high where the crystal is about to give way. The highest point was then nudged, within that symmetry, and relaxed again more tightly. A fall of under 2% or 0.12 GPa isn't counted as a peak. The peak is the highest calculated point, so its strain can be off by half a step, and its stress can be about 2% low. The runs had no spin. r²SCAN's path was tested near its highest stress, and further back if it was unstable there. The test took the phonons by finite displacements (Phonopy), at the 8 wavevectors of a supercell of 32 atoms with 216 k-points, and long waves in every direction from the elastic constants under that stress. It misses instabilities at other wavevectors, and any that has healed by that strain. Wavevectors are in the conventional cell's reciprocal vectors. A long wave's stiffness isn't given where a phonon at Γ is imaginary. There is no spin–orbit coupling, zero-point motion or temperature.", "known_errors": "On the cases calculated so far, the main method missed its check against published measurements, most of them taken from abstracts or at second hand: the limit in tension should be at least the strength of the best whiskers, nanowires and sheets, and was 2.4 times that at the median of 31 axes. But it was over 10% below in 5, mostly fcc metals along [1 1 0], whose measurements are themselves doubtful. Over all, the order was right in 84% of the pairs whose measurements differ by over 30%. In a sample of cases, a finer k-mesh with less smearing moved most peaks by under 1%, but several metals' by up to 7%. Where a curve pauses, the mesh can also decide whether that pause counts as the first peak, and so change the value severalfold. Single points in a second code, our DFT code, on the same structures gave most peak stresses within 2%, and all over 1 GPa within 6%. A metal's first slope is less certain than its peak. ", "doubts": ["Some of these results are doubtful; see the notes after them."], "peak_stress_GPa": {"r2SCAN": 32.9, "PBEsol": 31.0, "RPBE": 27.6}, "agreement": "The methods span 5.3 GPa, or 17% of their mean size.", "strain_at_the_peak_percent": {"r2SCAN": 25.0, "PBEsol": 25.0, "RPBE": 25.0}, "how_the_path_ends": {"r2SCAN, PBEsol and RPBE": "The stress passes through a smooth peak."}, "earlier_instability": "In r²SCAN the path becomes unstable at about 17.3% strain and 29.9 GPa, which is 91% of its highest stress, by a long elastic wave that runs along about (0.7, -0.7, 0) in x, y and z and moves the atoms along (0.7, 0.7, 0). Beyond that the crystal would leave this path. It may fail there, or turn into a less symmetric form that carries more, which wasn't followed.", "peak_stress_over_modulus_under_this_load_r2SCAN": 0.121, "unstrained_crystal": {"space_group": "I4/mmm (139)", "conventional_cell_to_which_the_indices_refer": {"r2SCAN": {"a_ang": 3.742, "c_ang": 8.234}, "PBEsol": {"a_ang": 3.74, "c_ang": 8.25}, "RPBE": {"a_ang": 3.794, "c_ang": 8.362}}, "modulus_under_this_load_from_the_elastic_constants_r2SCAN_GPa": 271, "the_same_from_a_parabola_through_the_path's_first_three_points_r2SCAN_GPa": 272, "structure_r2SCAN": {"cell_ang": [[-1.871, 1.871, 4.117], [1.871, -1.871, 4.117], [1.871, 1.871, -4.117]], "atoms_ang": ["V 0.000 0.000 0.000", "Al 0.000 0.000 4.117", "Al 0.000 1.871 2.059", "Al 1.871 0.000 2.059"]}}, "path_r2SCAN": {"columns": ["strain_percent", "stress_GPa", "energy_meV_per_atom", "volume_change_percent", "strain_along_x_percent", "strain_along_y_percent", "the_V–Al_bond_that_stretches_most_ang"], "rows": ["0.0 | -0.01 | 0.0 | 0.0 | 0.0 | 0.0 | 2.782", "1.0 | 2.66 | 1.2 | 0.7 | -0.1 | -0.1 | 2.795", "2.5 | 6.47 | 7.3 | 1.8 | -0.3 | -0.3 | 2.816", "5.0 | 12.3 | 28.3 | 3.8 | -0.6 | -0.6 | 2.852", "7.5 | 17.3 | 61.2 | 5.8 | -0.8 | -0.8 | 2.889", "10.0 | 21.6 | 104.3 | 8.0 | -0.9 | -0.9 | 2.926", "12.5 | 25.1 | 155.9 | 10.2 | -1.0 | -1.0 | 2.965", "15.0 | 27.9 | 214.4 | 12.4 | -1.1 | -1.1 | 3.004", "17.5 | 30.1 | 278.2 | 14.6 | -1.2 | -1.2 | 3.044", "20.0 | 31.6 | 345.8 | 16.9 | -1.3 | -1.3 | 3.084", "22.5 | 32.5 | 416.0 | 19.1 | -1.4 | -1.4 | 3.125", "25.0 | 32.9 | 487.6 | 21.4 | -1.5 | -1.5 | 3.165", "27.5 | 32.8 | 559.2 | 23.5 | -1.6 | -1.6 | 3.206", "30.0 | 32.2 | 630.1 | 25.7 | -1.7 | -1.7 | 3.248", "32.5 | 31.3 | 699.3 | 27.9 | -1.8 | -1.8 | 3.289"]}, "tests_of_stability_r2SCAN": {"columns": ["strain_percent", "lowest_phonon", "stiffness_of_the_softest_long_wave_GPa"], "rows": ["12.5 | 2.77 THz at q = (0.5, 0.5, 0) | 29.2", "15.0 | 2.18 THz at q = (0.5, 0.5, 0) | 18.2", "17.5 | 0.30 THz at q = (0.5, 0.5, 0) | -1.4", "20.0 | 2.49i THz at q = (0.5, 0.5, 0) | –"]}, "path_PBEsol_strain_percent_and_stress_GPa": "0.0 0.0; 1.0 2.57; 2.5 6.23; 5.0 11.8; 7.5 16.6; 10.0 20.7; 12.5 24.0; 15.0 26.6; 17.5 28.5; 20.0 29.9; 22.5 30.7; 25.0 31.0; 27.5 30.9; 30.0 30.4", "path_RPBE_strain_percent_and_stress_GPa": "0.0 0.0; 1.0 2.33; 2.5 5.66; 5.0 10.7; 7.5 15.0; 10.0 18.6; 12.5 21.6; 15.0 23.9; 17.5 25.6; 20.0 26.8; 22.5 27.4; 25.0 27.6; 27.5 27.4; 30.0 26.8", "at_the_highest_stress_r2SCAN": {"space_group": "I4/mmm (139)", "stresses_xx_yy_zz_yz_xz_xy_GPa_tension_positive": [0.05, 0.05, 32.9, 0.0, 0.0, 0.0], "bonds_in_the_cell_with_their_lengths_unstrained_and_here_ang": ["8 V–Al: 2.78 to 3.17", "8 Al–Al: 2.78 to 3.17", "4 V–Al: 2.65 to 2.61", "4 Al–Al: 2.65 to 2.61"], "structure": {"cell_ang": [[-1.844, 1.844, 5.146], [1.844, -1.844, 5.146], [1.844, 1.844, -5.146]], "atoms_ang": ["V 0.000 0.000 0.000", "Al 0.000 0.000 5.146", "Al 0.000 1.844 2.573", "Al 1.844 0.000 2.573"]}}, "notes_on_the_results": {"doubts": ["At the highest stress, r²SCAN has a state with moments of up to 0.77 μB that is 5.8 meV an atom lower. On the same structure its stress is about 30.9 GPa, against 32.9 without spin."]}, "run_times": ["r²SCAN relaxation of the crystal, in VASP (4 atoms): 1,114 s on 16 vCPUs (AMD EPYC).", "r²SCAN relaxations along the path, in VASP, 2 runs (4 atoms): 728 to 1,297 s each on 16 vCPUs (AMD EPYC).", "r²SCAN single point at the peak, and a trial of moments, in VASP (4 atoms): 438 s on 16 vCPUs (AMD EPYC).", "r²SCAN phonons and stiffness of the unstrained crystal, in VASP (32 atoms): 4,543 s on 32 vCPUs (AMD EPYC).", "r²SCAN phonons and stiffness of the strained crystal, in VASP, 4 runs (32 atoms): 4,667 to 6,303 s each on 32 vCPUs (AMD EPYC, Intel Xeon).", "PBEsol relaxation of the crystal, in VASP (4 atoms): 89 s on 16 vCPUs (AMD EPYC).", "PBEsol relaxations along the path, in VASP (4 atoms): 496 s on 16 vCPUs (AMD EPYC).", "RPBE relaxation of the crystal, in VASP (4 atoms): 99 s on 16 vCPUs (AMD EPYC).", "RPBE relaxations along the path, in VASP (4 atoms): 786 s on 16 vCPUs (Intel Xeon)."]}